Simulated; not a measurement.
{"formula": "Ba8CaB6N12", "space_group": "Pm-3m", "property": "surface energy and band edges", "of": {"face": "(1 0 0)", "terminations": ["half a plane of Ba, with N at 0.73 Å beneath it as cut", "half a plane of Ba, with N at 0.53 Å beneath it as cut"]}, "method": {"name": "r²SCAN on a slab", "program": "dft"}, "notes": ["The cut leaves half of one plane on each side, and a face that ends in a whole plane can have very different values.", "The cut breaks 19.2 Ba–N (2.77 to 2.97 Å) and 1.6 Ca–N (2.60 Å) bonds per nm², for the two new faces together.", "The slab's two sides differ, so its energy and stress are their means, and any pair of numbers is in the order of the terminations.", "The slab is bare and stoichiometric. A learned potential (PET-OMat) chose its cut.", "The remaining notes are on the crystal's structure and ground state.", "The gap in r²SCAN is typically 20 to 30% too narrow, by our tests."], "caution": "Some of these results are doubtful; see the notes after them.", "structure": {"cell": {"a": 7.914}, "sites": [["Ba", "8g", 0.2613, 0.2613, 0.2613], ["Ca", "1a", 0, 0, 0], ["B", "3c", 0, 0.5, 0.5], ["B", "3d", 0.5, 0, 0], ["N", "6e", 0.3286, 0, 0], ["N", "6f", 0.1691, 0.5, 0.5]], "relaxed_in": "r²SCAN", "starting_structure": "a guess, made by putting other elements into another crystal's structure, and relaxing or resizing it with learned potentials", "slab": {"atoms": 81, "thickness_A": 23.7, "surface_cell": {"a": 7.91, "b": 7.91, "gamma": 90.0}}}, "values": {"mean_surface_energy_J_per_m2": null, "ionisation_energy_eV": null, "electron_affinity_eV": null}, "ground_state": {"method": "r²SCAN", "program": "dft", "energy_above_hull_meV_per_atom": 3, "magnetic_order": "none"}, "notes_on_the_results": {"notes": ["Those differ slightly, which adds to the error of any difference between the runs, and can by itself fail a check.", "As cut, the slab has an electric field inside, from a polar cut or from charge that passes between its sides, and it wasn't relaxed. Another termination of this face needn't have one. Such a field tilts a slab's levels, and makes its energy depend on its thickness. So its figures are unreliable, and none is given as a value."], "on_the_method": {"known_error": "None applies, since it gives no value."}}, "run_times": {"this_property": ["The learned potential PET-OMat, first guess at the structure, which DFT may not use (27 atoms): 10 s on 4 vCPUs (AMD EPYC).", "The learned potential PET-OMat, screening and relaxations of candidate slabs, 7 runs: from 1.9 min (at most 128 atoms, 1 face) to 11 min (at most 128 atoms, 6 faces) on 16 vCPUs, summing to 33 min.", "r²SCAN single point, 22 runs: from 22 s (27 atoms, 441 k-points) to 15 min (162 atoms, 25 k-points, cell with vacuum) on 16 vCPUs (Intel Xeon), summing to 1.7 h.", "r²SCAN single point, 6 runs (27 atoms): from 18 s (24 k-points) to 32 s (32 k-points) on 4 vCPUs (Intel Xeon), summing to 2.6 min.", "r²SCAN single point, 2 runs (81 atoms, cell with vacuum): 2.2 min (9 k-points) and 8.4 min (49 k-points) on 16 vCPUs (Intel Xeon).", "r²SCAN single point with band energies (27 atoms, 3×3×3 k-mesh, bands at 1 k-point): 17 s on 4 vCPUs (Intel Xeon).", "HSE06 single point (27 atoms, 3×3×3 k-mesh): 13 s on 16 vCPUs (Intel Xeon).", "Together these used 39 vCPU-hours.", "These runs were for 9 cuts of its faces together."]}}